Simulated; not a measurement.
{"material": "amorphous Si₇₂Mg₂₈ oxide", "family": "silicate, aluminate and oxynitride glasses", "design": {"Al": 0, "Mg": 28, "Sr": 0, "La": 0, "Y": 0, "Sc": 0, "Ta": 0, "Ti": 0, "nitrogen": 0}, "nominal_atomic_percent": {"Si": 26.47, "Mg": 10.29, "O": 63.23}, "method": "One small cell of this glass, which a learned potential quenched from the melt. r²SCAN in the DFT code relaxed the atoms without spin, in a cell whose volume the potential had set, and HSE06 was run on the result. A gap lies between a cell's highest filled and lowest empty levels at Γ, so tail and defect states count. The formation energy is from the elements' crystals and O₂ and N₂ molecules, with no correction. The quench is many orders of magnitude faster than any real melt's, and the glass has no hydrogen or pores, so a deposited film may be denser or lighter. This composition may crystallise or unmix when it is really melted.", "check_against_measurements": "None of these values has been checked against measurements.", "atoms_in_the_cell": {"Mg": 9, "O": 51, "Si": 21}, "shows_crystalline_order": false, "formation_energy_ev_per_atom": -2.891, "r2scan_gap_ev": 3.905, "hse06_gap_ev": 4.958, "relaxation": {"converged": true, "steps": 5, "energy_change_ev": -0.092, "largest_force_left_ev_per_angstrom": 0.061}, "structure_from_the_learned_potential": {"cubic_cell_side_angstrom": 10.421, "positions_angstrom": {"Mg": [[2.675, 6.883, 4.588], [4.842, 5.764, 6.862], [7.482, 9.644, 0.057], [9.266, 8.415, 2.364], [10.275, 6.318, 4.133], [8.412, 8.102, 6.301], [1.859, 9.363, 2.915], [9.851, 8.092, 8.797], [5.413, 3.632, 5.092]], "O": [[7.653, 2.699, 2.72], [7.367, 4.615, 8.329], [5.733, 5.741, 5.043], [8.073, 1.982, 8.489], [4.454, 2.748, 9.409], [7.5, 8.223, 1.437], [0.152, 9.773, 1.601], [2.791, 0.537, 3.108], [5.887, 9.815, 9.144], [0.217, 2.031, 0.64], [9.887, 3.849, 4.092], [0.918, 4.659, 0.761], [8.738, 9.419, 4.092], [7.403, 5.89, 2.786], [1.331, 3.132, 8.929], [7.693, 10.265, 7.142], [3.676, 0.462, 10.151], [7.272, 3.222, 0.206], [9.485, 3.928, 9.587], [9.035, 9.911, 9.254], [4.34, 8.585, 0.617], [2.418, 9.446, 6.315], [0.353, 0.14, 5.241], [1.948, 2.968, 3.67], [8.312, 0.824, 1.064], [3.511, 8.777, 8.54], [1.446, 5.341, 4.732], [3.574, 7.153, 6.31], [0.918, 3.151, 6.206], [5.423, 1.363, 7.402], [3.305, 7.925, 3.026], [0.009, 1.161, 7.702], [4.519, 2.514, 3.929], [8.442, 6.576, 5.023], [9.905, 1.283, 3.067], [3.448, 2.508, 1.498], [4.562, 3.78, 6.897], [8.531, 1.65, 5.038], [8.187, 7.229, 8.142], [2.57, 6.577, 1.01], [5.643, 6.615, 8.335], [7.448, 4.051, 4.786], [5.784, 1.362, 1.008], [0.089, 6.799, 2.232], [2.804, 1.783, 7.444], [0.366, 7.085, 10.047], [5.183, 9.3, 6.621], [7.248, 6.111, 0.031], [5.224, 6.543, 1.71], [10.284, 8.533, 6.885], [1.025, 8.116, 4.517]], "Si": [[7.216, 2.078, 1.315], [7.221, 5.682, 4.414], [0.937, 6.316, 0.886], [3.837, 7.376, 1.604], [8.92, 0.637, 8.115], [9.969, 0.845, 1.506], [1.242, 2.274, 7.543], [6.828, 6.715, 1.473], [4.26, 2.465, 7.798], [8.017, 3.447, 9.212], [8.489, 2.983, 4.096], [0.903, 9.134, 5.808], [4.32, 1.835, 0.341], [3.227, 2.062, 3.116], [3.692, 8.633, 6.924], [4.311, 9.479, 9.727], [7.102, 6.201, 8.805], [0.44, 3.453, 10.245], [9.422, 0.414, 4.389], [6.069, 10.327, 7.52], [1.036, 3.772, 4.698]]}}, "structure_relaxed_by_dft": {"cubic_cell_side_angstrom": 10.421, "positions_angstrom": {"Mg": [[2.676, 6.9, 4.581], [4.827, 5.763, 6.872], [7.492, 9.61, 0.066], [9.26, 8.407, 2.396], [10.291, 6.262, 4.122], [8.437, 8.091, 6.265], [1.873, 9.337, 2.891], [9.876, 8.069, 8.765], [5.42, 3.596, 5.079]], "O": [[7.665, 2.703, 2.713], [7.353, 4.616, 8.318], [5.744, 5.712, 5.047], [8.082, 1.98, 8.548], [4.443, 2.778, 9.409], [7.496, 8.204, 1.453], [0.104, 9.781, 1.629], [2.79, 0.517, 3.064], [5.883, 9.809, 9.164], [0.181, 2.032, 0.634], [9.909, 3.861, 4.099], [0.909, 4.642, 0.797], [8.757, 9.42, 4.128], [7.393, 5.881, 2.77], [1.344, 3.125, 8.955], [7.69, 10.286, 7.176], [3.669, 0.48, 10.165], [7.283, 3.252, 0.218], [9.495, 3.968, 9.57], [9.055, 9.901, 9.271], [4.33, 8.587, 0.62], [2.427, 9.465, 6.318], [0.389, 0.173, 5.218], [1.964, 2.936, 3.71], [8.283, 0.818, 1.067], [3.498, 8.794, 8.54], [1.474, 5.328, 4.744], [3.578, 7.17, 6.306], [0.93, 3.15, 6.228], [5.42, 1.372, 7.415], [3.29, 7.887, 2.994], [0.003, 1.167, 7.722], [4.543, 2.481, 3.89], [8.448, 6.565, 4.987], [9.876, 1.327, 3.073], [3.406, 2.53, 1.489], [4.549, 3.775, 6.878], [8.547, 1.651, 5.052], [8.186, 7.236, 8.116], [2.563, 6.572, 0.943], [5.641, 6.615, 8.327], [7.461, 4.031, 4.767], [5.754, 1.418, 1.032], [0.117, 6.807, 2.245], [2.803, 1.781, 7.454], [0.318, 7.042, 10.045], [5.194, 9.304, 6.641], [7.256, 6.12, 0.007], [5.214, 6.523, 1.681], [10.282, 8.57, 6.866], [1.04, 8.135, 4.517]], "Si": [[7.206, 2.086, 1.308], [7.221, 5.66, 4.398], [0.926, 6.303, 0.877], [3.825, 7.352, 1.573], [8.923, 0.646, 8.16], [9.943, 0.857, 1.518], [1.245, 2.277, 7.564], [6.818, 6.698, 1.453], [4.254, 2.479, 7.802], [8.025, 3.472, 9.222], [8.52, 2.972, 4.081], [0.919, 9.16, 5.794], [4.294, 1.867, 0.343], [3.226, 2.039, 3.106], [3.691, 8.645, 6.93], [4.294, 9.487, 9.74], [7.098, 6.209, 8.783], [0.432, 3.454, 10.256], [9.439, 0.425, 4.391], [6.069, 10.333, 7.545], [1.062, 3.759, 4.715]]}}, "run_times": ["a learned potential's quench at 7 K/ps in LAMMPS, 4 melts to a run, 4 runs (400 atoms): 3,998 to 4,790 s each on 4 vCPUs (AMD EPYC).", "a learned potential's quench of 6 small cells in LAMMPS (79 atoms): 250 s on 4 vCPUs (AMD EPYC).", "r²SCAN relaxation, 6 runs (79 to 81 atoms): 26 to 61 s each on 16 vCPUs (AMD EPYC, Intel Xeon).", "r²SCAN single point, 6 runs (79 to 81 atoms): 5 to 13 s each on 16 vCPUs (AMD EPYC, Intel Xeon).", "HSE06 single point, 6 runs (79 to 81 atoms): 13 to 28 s each on 16 vCPUs (AMD EPYC, Intel Xeon)."]}